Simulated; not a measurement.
{"formula": "Ba2SnTe2Se2", "space_group": "P2_1/m", "property": "Bader charges", "method": {"name": "r²SCAN+rVV10, with Bader's analysis of the density", "program": "our DFT code", "known_error": "In our tests on over 100 crystals, our DFT code's and VASP's mean charges of an element differed by 0.01 e in the median, and by about 0.3 e at most, in perchlorates, where our DFT code's match a calculation with all the electrons."}, "notes": ["A Bader charge is not an oxidation state: in a salt it's usually smaller, and in an alloy it also counts how the atoms share the space.", "Our own script averages the atoms' charges, and gives any maximum of the density on a bond between two like atoms of a non-metal or metalloid to those atoms.", "The values leave out spin–orbit coupling.", "The remaining notes are on the crystal's structure and ground state.", "Without spin–orbit coupling, a narrow gap in r²SCAN+rVV10 of a compound of Sb, Te, Hg or Tl can be too wide as well as too narrow.", "With spin–orbit coupling a gap in r²SCAN+rVV10 is usually too narrow, so it needn't be nearer the real one than the gap without."], "values": {"mean_charges_e": {"Ba": 1.46, "Sn": 0.98, "Te": -0.89, "Se": -1.06}, "mean_basin_volumes_Å3": {"Ba": 28.4, "Sn": 21.7, "Te": 48.8, "Se": 35.3}}, "structure": {"cell": {"a": 7.681, "b": 7.309, "c": 9.209, "beta": 107.44}, "sites": [["Ba", "2e", 0.2125, 0.25, 0.0498], ["Ba", "2e", 0.226, 0.25, 0.5604], ["Sn", "2e", 0.7702, 0.25, 0.6898], ["Te", "2e", 0.5894, 0.25, 0.3868], ["Te", "2e", 0.6021, 0.25, 0.9112], ["Se", "4f", 0.0012, 0.0105, 0.2528]], "relaxed_in": "r²SCAN+rVV10", "starting_structure": "a guess, made by putting other elements into another crystal's structure, and relaxing or resizing it with learned potentials"}, "ground_state": {"method": "r²SCAN+rVV10", "program": "our DFT code", "energy_above_hull_meV_per_atom": 0, "magnetic_order": "none"}, "run_times": {"this_property": ["Our DFT code, r²SCAN+rVV10 single point with Bader charges (14 atoms, 90 k-points): 21 s on 16 vCPUs (AMD EPYC)."]}}